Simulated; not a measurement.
{"formula": "Sr2(SeO4)F2", "space_group": "C2/c", "property": "phonon spectrum", "method": {"name": "harmonic phonons by finite displacements in r²SCAN", "program": "The DFT code for the forces and phonopy 4.13 for the interpolation, with our own scripts for the force constants and sums", "known_error": "In our tests of r²SCAN on insulators without moments, the highest optical frequency at Γ, without any longitudinal shift, was typically 1.3% from the measured one (91 crystals) and the entropy at 298 K 1.2% (62), with nine in ten within about 6 and 4%, but one soft polar mode was 30% too low."}, "notes": ["The force constants are from frozen waves at 6 distinct wavevectors, on a superlattice that is at least 9 Å across.", "The LO–TO splitting is from Born charges and ε∞ found by perturbation theory with r²SCAN.", "The optical frequencies at Γ are without the shift of the longitudinal modes.", "On a superlattice under 10 Å across the displacements may be off by 5% or more, since it has few of the long waves on which they rest.", "The sums over the modes are given whether or not the crystal survives to each temperature, and leave out anharmonicity and thermal expansion.", "An instability between the calculated wavevectors could be missed, as could a weak one to a uniform strain.", "The Debye temperature is that of a Debye spectrum with the same mean frequency, and can lie far from the usual one, which rests on the sound waves.", "The dispersion's lines are in the reciprocal axes of the conventional cell, and run from Γ up to the wave that doubles the primitive cell. A point with * is interpolated, which is least sure for the lowest branches, and can make a real mode imaginary. At ζ = 0 the longitudinal modes have their shift for that direction. On a superlattice under 10 Å across, a low mode with * can be off by half or more, as one was in our test of HfVGe.", "Wavevectors q are in the reciprocal axes of the conventional cell.", "The remaining notes are on the crystal's structure and ground state.", "The gap in r²SCAN is typically 20 to 30% too narrow, by our tests."], "values": {"has_imaginary_modes": false, "highest_frequency_cm-1": 919, "optical_frequencies_at_gamma_cm-1": [68, 79, 92, 98, 99, 110, 114, 121, 124, 124, 133, 141, 155, 158, 173, 178, 187, 190, 195, 199, 201, 202, 216, 221, 225, 249, 270, 278, 280, 286, 289, 297, 307, 348, 365, 377, 383, 393, 406, 411, 446, 448, 463, 836, 846, 847, 860, 862, 879, 883, 890], "highest_longitudinal_frequency_at_gamma_cm-1": 919, "frequencies_at_zone_boundary_cm-1": {"q = (1, 0, 1/2)": [31, 31, 67, 67, 86, 86, 106, 106, 114, 114, 124, 124, 137, 137, 153, 153, 162, 162, 182, 182, 188, 188, 195, 195, 208, 208, 229, 229, 268, 268, 276, 276, 289, 289, 307, 307, 360, 360, 384, 384, 393, 393, 437, 437, 472, 472, 846, 846, 856, 856, 874, 874, 897, 897], "q = (0, 0, 1/2)": [43, 43, 58, 58, 95, 95, 99, 99, 107, 107, 117, 117, 131, 131, 148, 148, 167, 167, 179, 179, 195, 195, 199, 199, 210, 210, 221, 221, 277, 277, 283, 283, 293, 293, 309, 309, 358, 358, 386, 386, 393, 393, 443, 443, 459, 459, 846, 846, 860, 860, 876, 876, 894, 894], "q = (1, 0, 0)": [59, 61, 71, 73, 79, 86, 93, 96, 105, 110, 124, 129, 132, 135, 140, 150, 157, 160, 165, 185, 188, 193, 196, 202, 209, 220, 226, 235, 258, 268, 276, 282, 290, 297, 301, 348, 348, 365, 377, 383, 393, 406, 411, 443, 453, 487, 836, 846, 847, 860, 864, 878, 890, 918], "q = (1/2, 1/2, 0)": [67, 81, 85, 89, 94, 95, 100, 103, 111, 118, 123, 124, 125, 130, 151, 156, 156, 166, 167, 176, 181, 188, 196, 206, 212, 215, 221, 227, 254, 260, 267, 270, 299, 301, 308, 324, 328, 349, 379, 389, 408, 426, 426, 439, 454, 456, 844, 848, 849, 863, 867, 878, 881, 905], "q = (1/2, 1/2, 1/2)": [76, 77, 86, 88, 95, 96, 99, 105, 111, 118, 122, 123, 143, 145, 151, 152, 155, 164, 167, 173, 174, 189, 197, 199, 206, 210, 221, 232, 253, 258, 265, 267, 306, 311, 311, 316, 334, 337, 384, 384, 420, 422, 433, 433, 453, 456, 842, 842, 854, 854, 877, 882, 888, 894]}, "dispersion_cm-1": {"(ζ, 0, 0)": {"ζ = 0": [0, 0, 0, 68, 79, 92, 98, 99, 110, 114, 121, 124, 124, 141, 155, 156, 158, 173, 178, 187, 190, 195, 199, 201, 202, 216, 225, 240, 260, 270, 278, 280, 286, 289, 307, 344, 348, 365, 377, 383, 393, 406, 411, 446, 448, 487, 836, 846, 847, 860, 862, 879, 890, 919], "ζ = 1/2*": [33, 36, 49, 69, 80, 85, 99, 102, 106, 119, 120, 127, 130, 142, 143, 149, 153, 167, 178, 184, 188, 196, 198, 201, 204, 218, 225, 239, 258, 269, 278, 281, 290, 292, 304, 346, 348, 365, 377, 383, 393, 406, 410, 445, 451, 487, 836, 846, 847, 859, 863, 881, 888, 918], "ζ = 1": [59, 61, 71, 73, 79, 86, 93, 96, 105, 110, 124, 129, 132, 135, 140, 150, 157, 160, 165, 185, 188, 193, 196, 202, 209, 220, 226, 235, 258, 268, 276, 282, 290, 297, 301, 348, 348, 365, 377, 383, 393, 406, 411, 443, 453, 487, 836, 846, 847, 860, 864, 878, 890, 918]}, "(0, ζ, 0)": {"ζ = 0": [0, 0, 0, 74, 79, 92, 98, 99, 110, 114, 124, 124, 133, 133, 141, 155, 158, 178, 184, 190, 190, 195, 199, 201, 202, 221, 225, 235, 249, 276, 278, 280, 289, 297, 307, 318, 350, 365, 377, 393, 406, 411, 419, 446, 448, 463, 836, 846, 847, 862, 879, 883, 890, 906], "ζ = 1/2*": [60, 86, 88, 96, 97, 99, 104, 105, 107, 110, 117, 122, 122, 134, 143, 156, 163, 164, 172, 176, 185, 192, 192, 203, 209, 216, 221, 228, 257, 258, 268, 270, 300, 300, 310, 320, 330, 349, 379, 389, 408, 426, 427, 439, 452, 457, 844, 848, 849, 862, 867, 877, 883, 904], "ζ = 1": [59, 61, 71, 73, 79, 86, 93, 96, 105, 110, 124, 129, 132, 135, 140, 150, 157, 160, 165, 185, 188, 193, 196, 202, 209, 220, 226, 235, 258, 268, 276, 282, 290, 297, 301, 348, 348, 365, 377, 383, 393, 406, 411, 443, 453, 487, 836, 846, 847, 860, 864, 878, 890, 918]}, "(0, 0, ζ)": {"ζ = 0": [0, 0, 0, 68, 79, 95, 98, 99, 110, 121, 124, 124, 124, 135, 141, 158, 163, 173, 178, 187, 190, 195, 199, 201, 202, 216, 221, 225, 270, 278, 280, 286, 289, 295, 307, 314, 348, 365, 377, 383, 393, 411, 438, 446, 448, 465, 846, 847, 860, 862, 870, 879, 890, 899], "ζ = 1/4*": [21, 30, 50, 60, 83, 86, 101, 102, 106, 117, 122, 125, 131, 133, 145, 153, 156, 171, 178, 185, 193, 197, 199, 199, 203, 215, 221, 223, 272, 278, 281, 287, 289, 296, 307, 312, 352, 363, 381, 384, 392, 405, 439, 446, 452, 463, 846, 847, 860, 861, 872, 879, 891, 897], "ζ = 1/2": [43, 43, 58, 58, 95, 95, 99, 99, 107, 107, 117, 117, 131, 131, 148, 148, 167, 167, 179, 179, 195, 195, 199, 199, 210, 210, 221, 221, 277, 277, 283, 283, 293, 293, 309, 309, 358, 358, 386, 386, 393, 393, 443, 443, 459, 459, 846, 846, 860, 860, 876, 876, 894, 894]}}, "density_of_states": {"bin_width_cm-1": 50, "percent_of_modes": [2, 10, 16, 15, 9, 9, 8, 5, 7, 3, 0, 0, 0, 0, 0, 0, 5, 9, 1]}, "mean_frequency_cm-1": 321, "mean_frequency_by_element_cm-1": {"Sr": 136, "Se": 340, "O": 444, "F": 248}, "debye_temperature_of_the_mean_frequency_K": 615, "widest_gap_cm-1": 349, "branch_groups": [{"branches": 38, "range_cm-1": [0, 365], "kinetic_energy_percent": {"Sr": 31, "F": 31, "O": 28}}, {"branches": 8, "range_cm-1": [377, 487], "kinetic_energy_percent": {"O": 84, "Se": 13}}, {"branches": 8, "range_cm-1": [836, 919], "kinetic_energy_percent": {"O": 84, "Se": 16}}], "zero_point_energy_meV_per_atom": 59.6, "vibrational_free_energy_meV_per_atom": {"50 K": 59, "100 K": 57, "200 K": 44, "298 K": 23, "600 K": -79, "1000 K": -270}, "vibrational_entropy_J_per_K_mol_atoms": {"50 K": 2.2, "100 K": 7.3, "200 K": 16.9, "298 K": 24.3, "600 K": 39.6, "1000 K": 51.7}, "isochoric_heat_capacity_J_per_K_mol_atoms": {"50 K": 4.5, "100 K": 10.6, "200 K": 17.0, "298 K": 19.9, "600 K": 23.2, "1000 K": 24.3}, "isochoric_specific_heat_at_298_K_J_per_g_K": 0.503, "mean_on_site_force_constant_N_per_m": {"Sr": 116, "Se": 967, "O": 263, "F": 74}, "rms_displacement_along_one_axis_at_298_K_Å": {"Sr": 0.1, "Se": 0.091, "O": 0.121, "F": 0.113}, "rms_displacement_along_one_axis_at_0_K_Å": {"Sr": 0.042, "Se": 0.038, "O": 0.064, "F": 0.064}, "rms_displacement_by_axis_at_298_K_Å": {"Sr": {"a": 0.11, "b": 0.098, "c": 0.095}, "Se": {"a": 0.098, "b": 0.086, "c": 0.089}, "O": {"a": 0.124, "b": 0.122, "c": 0.115}, "F": {"a": 0.12, "b": 0.111, "c": 0.107}}}, "structure": {"cell": {"a": 13.871, "b": 4.566, "c": 8.744, "beta": 109.37}, "sites": [["Sr", "8f", 0.1635, 0.0221, 0.0796], ["Se", "4e", 0, 0.4562, 0.25], ["O", "8f", 0.0017, 0.2407, 0.4024], ["O", "8f", 0.1041, 0.343, 0.8021], ["F", "8f", 0.2452, 0.463, 0.6229]], "relaxed_in": "r²SCAN", "starting_structure": "a guess, made by putting other elements into another crystal's structure, and relaxing or resizing it with learned potentials"}, "ground_state": {"method": "r²SCAN", "program": "dft", "energy_above_hull_meV_per_atom": 2, "magnetic_order": "none"}, "notes_on_the_results": {"notes": ["The zone's boundary is listed only where a wave doubles the cell. The softest mode there has 54% of its kinetic energy on Sr, 19% on Se and 17% on O."]}, "run_times": {"this_property": ["r²SCAN single point, 29 runs (18 atoms, 48 k-points): 12 to 24 s each on 4 vCPUs (AMD EPYC), summing to 9.5 min.", "r²SCAN single point, 96 runs (36 atoms, 24 k-points): 11 to 19 s each on 16 vCPUs, summing to 23 min.", "r²SCAN DFPT permittivity and Born charges with their ground state (18 atoms, 36 k-points, further k-points of its own for the field's response): 15 s on 16 vCPUs (AMD EPYC).", "phonopy, phonon spectrum and thermal properties from given force constants (18 atoms): 8 s on 4 vCPUs (AMD EPYC).", "phonopy, phonon density of states from given force constants (18 atoms): 4 s on 4 vCPUs (AMD EPYC).", "phonopy, phonon dispersion from given force constants (18 atoms): 2 s on 4 vCPUs (AMD EPYC).", "Together these used 6.9 vCPU-hours."]}}